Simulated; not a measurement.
{"series": "Reactions of MoO2Cl2 in the gas: insertion at Mo–Cl", "what_changes": "the other molecule", "about": "These values are gathered from the members' own records, and the series may have further members that aren't given here. A pair of members is compared in the methods that have both. The methods disagree on it if two put it in opposite orders, each by more than any stated margin, and it's otherwise too close to tell if one is within that margin. Signs are counted likewise. A percentage is null where the mean size is within the margin. Agreement between methods doesn't show that they're right.", "quantities": [{"quantity": "the reaction's enthalpy at 298 K, in kJ/mol", "methods_and_checks": ["Single points in def2-TZVPD in PySCF, on ωB97X-D3(BJ) structures (or in a few cases ωB97X-V's) that the learned potential OrbMol-v2 proposed, with harmonic thermal terms. Each is one reaction of free molecules in the gas, which was listed by rule, and the pair may react faster in another way. Against measurements on small molecules, ωB97M-V missed three of our five marks. Its reaction enthalpies are off by 7 kJ/mol on average (8%) in 27 cases with no transition metal, which passed, and by 20 (24%) in 14 with one, which missed. Its 16 rates of abstraction are off threefold on average, which passed. Its 12 other rates are off twentyfold, and their changes between like cases by 106%, which missed. The worst are its only two of transition metals: Ti(NMe2)4 with NH3 is ten million times too slow, for no known reason, and Fe(CO)4 with H2, which changes spin, 20,000 times too fast. Its 20 activation energies are off by 7 kJ/mol (42%), which missed. In that order CCSD(T), which lacks that Ti case, is off by 6%, 16%, elevenfold, eightfold and 21%. Four more cases have no calculated rate. Nearly all the rates are of silanes and germanes, and none is of Mo, W, Ru, Rh or Ir, nor of an exchange between centres, a silylation, an addition to an oxo or a transfer of O."], "members": [{"member": "MoO2Cl2 + GeH2 → MoO2(GeH2Cl)Cl", "note": "Its own record has doubts.", "ωB97M-V": -130.9, "PW6B95-D3(BJ)": -131.9, "PBE0-D3(BJ)": -144.3, "r²SCAN-D4": -138.4}, {"member": "MoO2Cl2 + SiCl2 → MoO2(SiCl3)Cl", "note": "Its own record has doubts.", "ωB97M-V": -112.2, "PW6B95-D3(BJ)": -114.8, "PBE0-D3(BJ)": -128.2, "r²SCAN-D4": -120.2}, {"member": "MoO2Cl2 + SiF2 → MoO2(SiClF2)Cl", "note": "Its own record has doubts.", "ωB97M-V": -100.0, "PW6B95-D3(BJ)": -104.2, "PBE0-D3(BJ)": -117.3, "r²SCAN-D4": -115.2}, {"member": "MoO2Cl2 + SiH2 → MoO2(SiH2Cl)Cl", "note": "Its own record has doubts.", "ωB97M-V": -201.5, "PW6B95-D3(BJ)": -207.7, "PBE0-D3(BJ)": -217.3, "r²SCAN-D4": -211.9}, {"member": "MoO2Cl2 + SiHCl → MoO2(SiHCl2)Cl", "note": "Its own record has doubts.", "ωB97M-V": -164.3, "PW6B95-D3(BJ)": -168.2, "PBE0-D3(BJ)": -179.9, "r²SCAN-D4": -173.5}], "agreement": {"margin": 4.0, "all methods": {"on_each_member's_sign": {"agree": 5, "disagree": 0}, "on_each_pair's_order": {"agree": 10, "disagree": 0}}, "PW6B95-D3(BJ) against ωB97M-V": {"on_each_member's_sign": {"agree": 5, "disagree": 0}, "on_each_pair's_order": {"agree": 10, "disagree": 0}, "mean_difference": -3.58, "mean_absolute_difference_as_percent_of_the_mean_size": 2.5, "mean_absolute_difference_in_changes_between_members_as_percent_of_their_mean_size": 4.7}, "PBE0-D3(BJ) against ωB97M-V": {"on_each_member's_sign": {"agree": 5, "disagree": 0}, "on_each_pair's_order": {"agree": 10, "disagree": 0}, "mean_difference": -15.6, "mean_absolute_difference_as_percent_of_the_mean_size": 11.0, "mean_absolute_difference_in_changes_between_members_as_percent_of_their_mean_size": 3.2}, "r²SCAN-D4 against ωB97M-V": {"on_each_member's_sign": {"agree": 5, "disagree": 0}, "on_each_pair's_order": {"agree": 10, "disagree": 0}, "mean_difference": -10.1, "mean_absolute_difference_as_percent_of_the_mean_size": 7.1, "mean_absolute_difference_in_changes_between_members_as_percent_of_their_mean_size": 7.0}}}, {"quantity": "the enthalpy of the fastest path's highest saddle over the free reactants at 298 K, in kJ/mol", "methods_and_checks": ["Single points in def2-TZVPD in PySCF, on ωB97X-D3(BJ) structures (or in a few cases ωB97X-V's) that the learned potential OrbMol-v2 proposed, with harmonic thermal terms. Each is one reaction of free molecules in the gas, which was listed by rule, and the pair may react faster in another way. Against measurements on small molecules, ωB97M-V missed three of our five marks. Its reaction enthalpies are off by 7 kJ/mol on average (8%) in 27 cases with no transition metal, which passed, and by 20 (24%) in 14 with one, which missed. Its 16 rates of abstraction are off threefold on average, which passed. Its 12 other rates are off twentyfold, and their changes between like cases by 106%, which missed. The worst are its only two of transition metals: Ti(NMe2)4 with NH3 is ten million times too slow, for no known reason, and Fe(CO)4 with H2, which changes spin, 20,000 times too fast. Its 20 activation energies are off by 7 kJ/mol (42%), which missed. In that order CCSD(T), which lacks that Ti case, is off by 6%, 16%, elevenfold, eightfold and 21%. Four more cases have no calculated rate. Nearly all the rates are of silanes and germanes, and none is of Mo, W, Ru, Rh or Ir, nor of an exchange between centres, a silylation, an addition to an oxo or a transfer of O."], "members": [{"member": "MoO2Cl2 + GeH2 → MoO2(GeH2Cl)Cl", "note": "Its own record has doubts.", "ωB97M-V": -127.0, "PW6B95-D3(BJ)": -130.4, "PBE0-D3(BJ)": -140.4, "r²SCAN-D4": -136.5}, {"member": "MoO2Cl2 + SiF2 → MoO2(SiClF2)Cl", "note": "Its own record has doubts.", "ωB97M-V": 5.8, "PW6B95-D3(BJ)": -2.1, "PBE0-D3(BJ)": -6.2, "r²SCAN-D4": -4.5}], "agreement": {"margin": 4.0, "all methods": {"on_each_member's_sign": {"agree": 1, "disagree": 1}, "on_each_pair's_order": {"agree": 1, "disagree": 0}}, "PW6B95-D3(BJ) against ωB97M-V": {"on_each_member's_sign": {"agree": 1, "disagree": 0, "too_close_to_tell": 1}, "on_each_pair's_order": {"agree": 1, "disagree": 0}, "mean_difference": -5.65, "mean_absolute_difference_as_percent_of_the_mean_size": 8.5, "mean_absolute_difference_in_changes_between_members_as_percent_of_their_mean_size": 3.4}, "PBE0-D3(BJ) against ωB97M-V": {"on_each_member's_sign": {"agree": 1, "disagree": 1}, "on_each_pair's_order": {"agree": 1, "disagree": 0}, "mean_difference": -12.7, "mean_absolute_difference_as_percent_of_the_mean_size": 19.1, "mean_absolute_difference_in_changes_between_members_as_percent_of_their_mean_size": 1.1}, "r²SCAN-D4 against ωB97M-V": {"on_each_member's_sign": {"agree": 1, "disagree": 1}, "on_each_pair's_order": {"agree": 1, "disagree": 0}, "mean_difference": -9.9, "mean_absolute_difference_as_percent_of_the_mean_size": 14.9, "mean_absolute_difference_in_changes_between_members_as_percent_of_their_mean_size": 0.6}}}]}